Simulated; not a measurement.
{"formula": "CsSb4F13", "space_group": "I-4", "property": "orbital make-up of the electronic states", "method": {"name": "r²SCAN, with Löwdin's projections of the states", "program": "our DFT code", "known_error": "In our tests on 61 crystals, our DFT code and VASP agreed within 0.05 eV on a centre and 1 point on a share nine times in ten, but another choice of orbitals often changes a share by 10 to 60% of itself, and typically moves a centre by 0.1 eV, or by 0.3 for an early metal's d and 0.7 for a metal's p."}, "notes": ["Our DFT code projects the states on free atoms' orbitals, made orthogonal by Löwdin's method, and our own script averages over energy, so counts and shares are approximate.", "A shell's centre is the mean energy of the middle 80% of its filled states, over all its element's atoms, and its marks are the means around their 10% and 90% points. Its count includes its share of the bonds, so a formally empty shell has one too.", "What a shell has below the lowest energy that is counted, as in the 2s bands of N, O and F, is left out, so its count can be short.", "Energies are from the valence-band top, and states are counted down to −12 eV, or −17 for Cs 5p and Sb 5s. A shell may have gaps between its marks, so its centre is a mean and needn't be a level. Weight in a distant band can pull a mark far out, and the centre too.", "The shares of the highest filled and the lowest empty state are means over any states that are degenerate with them. Those within 0.3 eV can differ, since a flatter band nearby can outweigh that state.", "The rest of the states lies in shells that aren't named, such as most elements' outer s, or in no orbital, as between the atoms. Most metals' empty p shells aren't projected on, so their neighbours' counts and shares take in part of that weight.", "The empty d shell of Cs isn't projected on, so the other atoms' shares take in part of that weight.", "These states are calculated without spin–orbit coupling, which would split Cs 5p and Sb 5p.", "The remaining notes are on the crystal's structure and ground state.", "The gap of a halide in r²SCAN is typically 25 to 35% too narrow, by our tests."], "structure": {"cell": {"a": 9.582, "c": 6.833}, "sites": [["Cs", "2a", 0, 0, 0], ["Sb", "8g", 0.0175, 0.3023, 0.4923], ["F", "2c", 0, 0.5, 0.25], ["F", "8g", 0.0785, 0.3663, 0.9082], ["F", "8g", 0.0771, 0.8473, 0.6417], ["F", "8g", 0.1025, 0.7611, 0.2817]], "relaxed_in": "r²SCAN", "starting_structure": "a guess, made by putting other elements into another crystal's structure, and relaxing or resizing it with learned potentials"}, "values": {"filled_shells": {"Cs 5p": {"electrons_per_atom": 6.0, "centre_eV": -5.01, "lower_mark_eV": -5.4, "upper_mark_eV": -3.2}, "Sb 5s": {"electrons_per_atom": 1.7, "centre_eV": -4.82, "lower_mark_eV": -8.0, "upper_mark_eV": -0.3}, "Sb 5p": {"electrons_per_atom": 1.2, "centre_eV": -3.42, "lower_mark_eV": -4.8, "upper_mark_eV": -0.4}, "F 2p": {"electrons_per_atom": 5.6, "centre_eV": -3.09, "lower_mark_eV": -5.2, "upper_mark_eV": -1.8}}, "shares_within_0.3_eV_of_the_valence_band_top_percent": {"F 2p": 49, "Sb 5s": 34, "Sb 5p": 15, "the rest": 2}, "shares_within_0.3_eV_of_the_conduction_band_bottom_percent": {"Sb 5p": 74, "F 2p": 12, "the rest": 13}, "shares_of_the_highest_filled_state_percent": {"F 2p": 48, "Sb 5s": 35, "Sb 5p": 15, "the rest": 2}, "shares_of_the_lowest_empty_state_percent": {"Sb 5p": 74, "F 2p": 12, "the rest": 14}}, "ground_state": {"method": "r²SCAN", "program": "our DFT code", "energy_above_hull_meV_per_atom": 0, "magnetic_order": "none"}, "notes_on_the_results": {"notes": ["The highest energy at which Cs 5p holds most of the states is −5.12 eV, and the next band begins 0.20 eV above that."]}, "run_times": {"this_property": ["Our DFT code, r²SCAN single point with density of states (18 atoms, 5×5×5 k-mesh, 10×10×10 k-mesh for the density of states): 84 s on 16 vCPUs (Intel Xeon)."]}}